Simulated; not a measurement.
{"formula": "K2Cu2VTe4", "space_group": "C222", "property": "band gap", "method": {"name": "HSE06, without phonons or spin–orbit coupling", "program": "dft", "known_error": "In our tests HSE06 and r²SCAN disagreed on which magnets are half-metals, as on Co₂MnSi and Co₂FeSi, and we have no test of one spin's gap against measurement."}, "notes": ["HSE06 exaggerates a metal's splitting of the spins, and can make a half-metal of one that really has no such gap, or no moments.", "The calculation keeps the crystal's symmetry, so it could miss a gap that needs orbitals or charges to order, or atoms to pair.", "The remaining notes are on the crystal's structure and ground state.", "r²SCAN+rVV10 can give a metal moments that are too large, or that the real one lacks, and can choose the wrong order."], "values": {"band_gap_eV": 0.0, "gap_of_one_spin_eV": 1.86}, "structure": {"cell": {"a": 6.044, "b": 13.968, "c": 6.06}, "sites": [["K", "4k", 0.25, 0.25, 0.2486], ["Cu", "2a", 0, 0, 0], ["Cu", "2c", 0.5, 0, 0.5], ["V", "2b", 0, 0.5, 0], ["Te", "8l", 0.2493, 0.3957, 0.7511]], "relaxed_in": "r²SCAN+rVV10", "starting_structure": "a guess, made by putting other elements into another crystal's structure, and relaxing or resizing it with learned potentials"}, "ground_state": {"method": "r²SCAN+rVV10", "program": "dft", "energy_above_hull_meV_per_atom": 0, "band_gap_eV": 0.0, "band_gap_with_spin_orbit_eV": 0.0, "magnetic_order": "ferromagnetic"}, "notes_on_the_results": {"notes": ["It is a half-metal in HSE06: the minority spin has a gap of 1.86 eV, with the Fermi level about 0.2 eV above the gap's lower edge.", "In r²SCAN+rVV10 it is a half-metal too."]}, "run_times": {"this_property": ["HSE06 single point with band energies, 2 runs (9 atoms, 72 k-points, bands at 9 k-points, spin-polarised): 2.1 to 2.6 min each on 16 vCPUs (Intel Xeon).", "PBEsol+U single point, 4 runs (9 atoms, 3×3×3 k-mesh, spin-polarised): 9 to 24 s each on 4 vCPUs (Intel Xeon), summing to 70 s.", "PBEsol+U search for the lowest filling of the orbitals (9 atoms, 3×3×3 k-mesh, spin-polarised, light settings): 47 s on 4 vCPUs (Intel Xeon).", "Together these used 82 vCPU-minutes."]}}